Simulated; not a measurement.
{"series": "Si at the grain boundaries of Ir (fcc)", "what_changes": "the boundary", "about": "These values are gathered from the members' own records, and the series may have further members that aren't given here. A pair of members is compared in the methods that have both. The methods disagree on it if two put it in opposite orders, each by more than any stated margin, and it's otherwise too close to tell if one is within that margin. Signs are counted likewise. A percentage is null where the mean size is within the margin. Agreement between methods doesn't show that they're right.", "quantities": [{"quantity": "segregation energy, in eV: the guest's lowest form at the boundary less its lowest in the bulk, so negative where it's bound", "methods_and_checks": ["r²SCAN relaxations, from a learned potential's search, with the other methods as single points on those structures, scaled to their own lattices. They're at 0 K, with one guest in a small periodic cell. In our tests on 14 cases in metals, twice the area moved the lowest segregation energy by 0.04 eV on average (6% of the mean size, and at most 0.20 eV), and the change in the work of separation by 0.05 eV on average (5% of the mean size, and at most 0.39 eV). Harder searches on other potentials found a form over 0.05 eV lower, in the bulk or at the boundary, in none of 40 random cases, and on the faces in 1 of 40. This sort missed its lab check, of segregation energies in metals. Differences between guests' enthalpies in one metal were off by 0.43 eV, or 139% of their measured size. The median of three of our higher-energy boundaries stood for a polycrystal. Ours is the lowest site's energy at 0 K, while a measurement is made hot, and averages over many sites."], "members": [{"member": "Σ3 (111)[1-10] symmetric tilt boundary", "r²SCAN": -0.13, "PBEsol": -0.12, "RPBE": -0.12}, {"member": "Σ11 (113)[1-10] symmetric tilt boundary", "r²SCAN": -0.54, "PBEsol": -0.54, "RPBE": -0.52}, {"member": "Σ3 (112)[1-10] symmetric tilt boundary", "r²SCAN": -0.5, "PBEsol": -0.51, "RPBE": -0.48}, {"member": "Σ9 (221)[1-10] symmetric tilt boundary", "r²SCAN": -0.71, "PBEsol": -0.59, "RPBE": -0.67}, {"member": "Σ5 (001) twist boundary", "r²SCAN": -0.76, "PBEsol": -0.77, "RPBE": -0.73}, {"member": "Σ7 (321)[-111] symmetric tilt boundary", "r²SCAN": -0.91, "PBEsol": -0.96, "RPBE": -0.9}, {"member": "Σ9 (114)[1-10] symmetric tilt boundary", "r²SCAN": -0.89, "PBEsol": -0.89, "RPBE": -0.87}, {"member": "Σ5 (210)[001] symmetric tilt boundary", "r²SCAN": -1.28, "PBEsol": -1.28, "RPBE": -1.21}, {"member": "Σ5 (310)[001] symmetric tilt boundary", "r²SCAN": -0.91, "PBEsol": -0.86, "RPBE": -0.89}], "agreement": {"margin": 0.05, "all methods": {"on_each_member's_sign": {"agree": 9, "disagree": 0}, "on_each_pair's_order": {"agree": 30, "disagree": 0, "too_close_to_tell": 6}}, "PBEsol against r²SCAN": {"on_each_member's_sign": {"agree": 9, "disagree": 0}, "on_each_pair's_order": {"agree": 30, "disagree": 0, "too_close_to_tell": 6}, "mean_difference": 0.0122, "mean_absolute_difference_as_percent_of_the_mean_size": 3.8, "mean_absolute_difference_in_changes_between_members_as_percent_of_their_mean_size": 13.3}, "RPBE against r²SCAN": {"on_each_member's_sign": {"agree": 9, "disagree": 0}, "on_each_pair's_order": {"agree": 31, "disagree": 0, "too_close_to_tell": 5}, "mean_difference": 0.0267, "mean_absolute_difference_as_percent_of_the_mean_size": 3.6, "mean_absolute_difference_in_changes_between_members_as_percent_of_their_mean_size": 5.2}}}, {"quantity": "change in the ideal work of separation, in eV for each guest, when the boundary is parted into two free faces, with the guest in its lowest form on or just under either face", "methods_and_checks": ["r²SCAN relaxations, from a learned potential's search, with the other methods as single points on those structures, scaled to their own lattices. They're at 0 K, with one guest in a small periodic cell. In our tests on 14 cases in metals, twice the area moved the lowest segregation energy by 0.04 eV on average (6% of the mean size, and at most 0.20 eV), and the change in the work of separation by 0.05 eV on average (5% of the mean size, and at most 0.39 eV). Harder searches on other potentials found a form over 0.05 eV lower, in the bulk or at the boundary, in none of 40 random cases, and on the faces in 1 of 40. This sort passed its lab check, of the sign of a guest's effect on cohesion in metals. Most of those measurements are loose, and the size of the change is unchecked."], "members": [{"member": "Σ3 (111)[1-10] symmetric tilt boundary", "r²SCAN": -0.8, "PBEsol": -0.7, "RPBE": -0.75}, {"member": "Σ11 (113)[1-10] symmetric tilt boundary", "r²SCAN": -1.35, "PBEsol": -1.33, "RPBE": -1.19}, {"member": "Σ3 (112)[1-10] symmetric tilt boundary", "r²SCAN": -1.32, "PBEsol": -1.28, "RPBE": -1.15}, {"member": "Σ9 (221)[1-10] symmetric tilt boundary", "r²SCAN": -0.94, "PBEsol": -1.08, "RPBE": -0.8}, {"member": "Σ5 (001) twist boundary", "r²SCAN": -1.26, "PBEsol": -1.13, "RPBE": -1.07}, {"member": "Σ7 (321)[-111] symmetric tilt boundary", "r²SCAN": -1.12, "PBEsol": -1.13, "RPBE": -0.95}, {"member": "Σ9 (114)[1-10] symmetric tilt boundary", "note": "The parted cell's thin grains or its second boundary changed as it relaxed. ", "r²SCAN": -0.95, "PBEsol": -0.91, "RPBE": -0.79}, {"member": "Σ5 (210)[001] symmetric tilt boundary", "note": "Relaxed again without the guest, the host of the lowest form on the faces ends in another form, 0.36 eV below the clean parted cell in r²SCAN. The guest's energies there count from that host. If it takes that form only once the guest has gone, they're too high by as much. So its faces are metastable, and the value of a guest that disturbs them is unsure by up to about 0.5 eV.", "r²SCAN": -0.69, "PBEsol": -0.72, "RPBE": -0.56}, {"member": "Σ5 (310)[001] symmetric tilt boundary", "r²SCAN": -1.16, "PBEsol": -1.23, "RPBE": -0.98}], "agreement": {"margin": 0.05, "all methods": {"on_each_member's_sign": {"agree": 9, "disagree": 0}, "on_each_pair's_order": {"agree": 25, "disagree": 1, "too_close_to_tell": 10}}, "PBEsol against r²SCAN": {"on_each_member's_sign": {"agree": 9, "disagree": 0}, "on_each_pair's_order": {"agree": 27, "disagree": 1, "too_close_to_tell": 8}, "mean_difference": 0.00889, "mean_absolute_difference_as_percent_of_the_mean_size": 6.0, "mean_absolute_difference_in_changes_between_members_as_percent_of_their_mean_size": 35.2}, "RPBE against r²SCAN": {"on_each_member's_sign": {"agree": 9, "disagree": 0}, "on_each_pair's_order": {"agree": 31, "disagree": 0, "too_close_to_tell": 5}, "mean_difference": 0.15, "mean_absolute_difference_as_percent_of_the_mean_size": 14.1, "mean_absolute_difference_in_changes_between_members_as_percent_of_their_mean_size": 15.4}}}]}